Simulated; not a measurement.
{"series": "Adsorption of ethyl compounds, EtX, on fluorinated α-Al₂O₃(0001), with 15.3 bridging F per nm², beyond DFT", "what_changes": "the head group X", "about": "These values are gathered from the members' own records, and the series may have further members that aren't given here. A pair of members is compared in the methods that have both. The methods disagree on it if two put it in opposite orders, each by more than any stated margin, and it's otherwise too close to tell if one is within that margin. Signs are counted likewise. A percentage is null where the mean size is within the margin. Agreement between methods doesn't show that they're right.", "quantities": [{"quantity": "adsorption energy, in eV", "methods_and_checks": ["Plane-wave PAW DFT, with one adsorbate in a periodic slab's cell. A learned potential proposed the poses, r²SCAN+rVV10 relaxed the best, and the other functionals took its lowest structure, which they relaxed again on metals and left as it was elsewhere, so another form may be lower in them. Each value is for the lowest structure found in which the adsorbate stays whole, counted from the clean slab and the free adsorbate, and is negative for binding. A member that reacted in every start, or in effect in its lowest structure, is missing. Reactions weren't searched for and no barrier was calculated, so a member with no remark on a lower product may be only metastable too. Members can also differ in their cell, as each one's coverage shows, and unlike surfaces in their slab's thickness and in how fully they're ended. The methods beyond DFT are single points on r²SCAN+rVV10's structures. The RPA takes the whole slab and PBEsol's orbitals, and rSE adds renormalised single excitations. A CCSD(T)-corrected value is RPA+rSE's on the slab, or failing that r²SCAN+rVV10's, plus CCSD(T)'s difference from it on a capped cluster."], "members": [{"member": "EtOH", "note": "0.7 per nm²; no bond to the surface; in r²SCAN+rVV10 its class is unchecked against measurements; in RPA+rSE its class is unchecked against measurements", "RPA+rSE": -0.25, "RPA": -0.18, "r²SCAN+rVV10": -0.29, "rev-vdW-DF2": -0.23, "RPBE-D3": -0.25, "HSE06-D3": -0.29, "ωB97M-V": -0.29}, {"member": "EtSH", "note": "0.7 per nm²; no bond to the surface; in r²SCAN+rVV10 its class is unchecked against measurements; in RPA+rSE its class is unchecked against measurements", "RPA+rSE": -0.24, "RPA": -0.18, "r²SCAN+rVV10": -0.28, "rev-vdW-DF2": -0.25, "RPBE-D3": -0.3, "HSE06-D3": -0.35, "ωB97M-V": -0.3}], "agreement": {"margin": 0.05, "all methods": {"on_each_member's_sign": {"agree": 2, "disagree": 0}, "on_each_pair's_order": {"agree": 0, "disagree": 0, "too_close_to_tell": 1}}, "RPA against RPA+rSE": {"on_each_member's_sign": {"agree": 2, "disagree": 0}, "on_each_pair's_order": {"agree": 0, "disagree": 0, "too_close_to_tell": 1}, "mean_difference": 0.065, "mean_absolute_difference_as_percent_of_the_mean_size": 26.5, "mean_absolute_difference_in_changes_between_members_as_percent_of_their_mean_size": null}, "r²SCAN+rVV10 against RPA+rSE": {"on_each_member's_sign": {"agree": 2, "disagree": 0}, "on_each_pair's_order": {"agree": 0, "disagree": 0, "too_close_to_tell": 1}, "mean_difference": -0.04, "mean_absolute_difference_as_percent_of_the_mean_size": 16.3, "mean_absolute_difference_in_changes_between_members_as_percent_of_their_mean_size": null}, "rev-vdW-DF2 against RPA+rSE": {"on_each_member's_sign": {"agree": 2, "disagree": 0}, "on_each_pair's_order": {"agree": 0, "disagree": 0, "too_close_to_tell": 1}, "mean_difference": 0.005, "mean_absolute_difference_as_percent_of_the_mean_size": 6.1, "mean_absolute_difference_in_changes_between_members_as_percent_of_their_mean_size": null}, "RPBE-D3 against RPA+rSE": {"on_each_member's_sign": {"agree": 2, "disagree": 0}, "on_each_pair's_order": {"agree": 0, "disagree": 0, "too_close_to_tell": 1}, "mean_difference": -0.03, "mean_absolute_difference_as_percent_of_the_mean_size": 12.2, "mean_absolute_difference_in_changes_between_members_as_percent_of_their_mean_size": null}, "HSE06-D3 against RPA+rSE": {"on_each_member's_sign": {"agree": 2, "disagree": 0}, "on_each_pair's_order": {"agree": 0, "disagree": 0, "too_close_to_tell": 1}, "mean_difference": -0.075, "mean_absolute_difference_as_percent_of_the_mean_size": 30.6, "mean_absolute_difference_in_changes_between_members_as_percent_of_their_mean_size": null}, "ωB97M-V against RPA+rSE": {"on_each_member's_sign": {"agree": 2, "disagree": 0}, "on_each_pair's_order": {"agree": 0, "disagree": 0, "too_close_to_tell": 1}, "mean_difference": -0.05, "mean_absolute_difference_as_percent_of_the_mean_size": 20.4, "mean_absolute_difference_in_changes_between_members_as_percent_of_their_mean_size": null}}}]}